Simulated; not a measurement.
{"material": "F-43m InP(100) on Pa-3 RuS₂(100)", "family": "junctions of semiconductors and insulators", "design": {"substrate": "RuS2", "film": "InP", "fit": 1}, "method": "One abrupt interface between two stoichiometric slabs in vacuum, at 0 K, with the film strained to the substrate. Indices are on the axes of each space group's standard setting. Each crystal was relaxed beforehand in r²SCAN+rVV10 in VASP. The learned potential PET-MAD ranked its faces and endings, and with D3 chose the arrangement, and but for magnetic metals and some other magnets set the film's thinning and inner displacements and each slab's far face, which DFT holds as they are. r²SCAN+rVV10 in our DFT code (PAW, 480 eV, dipole correction) relaxed up to 6 Å on each side of the interface, and the same atoms of each slab alone, for up to three pairs of endings. The values are those of the pair with the highest work of separation less the cost of its two cuts, which is the potential's less what the bare slabs gain in DFT. Band edges are those of the unstrained bulk crystals in HSE06, plus any spin–orbit shift from r²SCAN in VASP, lined up by the atoms' potentials in each slab's middle, and followed to the interface along any field there.", "check_against_measurements": {"summary": "The valence offsets were compared with published measurements on 103 pairs, whatever face was measured, and the conduction offsets on 40, many of them derived from measured gaps. They were 0.91 and 0.93 eV off (root mean square). Half of the valence offsets were within 0.38 eV, but 19 missed by over 1 eV, and the worst by 3.9 eV. Sorted afterwards, those with a face that is said to be made neutral by a partly filled plane, or with a warning of a field, did no better than predicting no change, and those with a gap of over 6 eV were about 1.2 eV off. The work and the dipole are unchecked. About a fifth of the library was added after this comparison: most of its magnets, ordered alloys and semimetals, every crystal of over 24 atoms, and those with Pr, Nd or a noble gas.", "properties": {"valence offset": {"bar": "missed, with a mean error in a change of 0.92 eV, against a bar of 0.35 and 1.76 for predicting no change", "least_change_taken_as_resolved": "0.95 eV"}, "conduction offset": {"bar": "missed, with a mean error in a change of 0.70 eV, against a bar of 0.35 and 1.42 for predicting no change", "least_change_taken_as_resolved": "0.95 eV"}}}, "known_limit": "Our DFT code often warns that a k-mesh, which is shifted off Γ, lacks the crystal's symmetry. For 107 bulk crystals with that warning, the HSE06 gaps were within 0.1 eV of VASP's. Its effect on the slabs is untested.", "warnings": ["Nothing tests how far the two crystals would react in time, or whether this interface could be grown. Other faces, endings or oxygen contents can give very different values."], "caution": "Some of these results are doubtful; see the notes after them.", "substrate": {"formula": "RuS2", "space_group": "Pa-3", "lattice_lengths_A": [5.618, 5.618, 5.618], "face": "(100)", "cells_in_the_ending": 1, "outer_planes_before_relaxing": "S₂, Ru₂ at 0.6 Å, S₂ at 1.3 Å, S₂ at 2.8 Å", "on_the_relaxed_bare_face": "each element's outermost atom lies at a depth of 0.0 Å for S and 0.7 Å for Ru", "hse06_gap_eV": 1.75, "r2scan_rvv10_gap_without_spin_orbit_coupling_eV": 0.89, "spin_orbit_coupling_included": true, "bare_ionisation_energy_eV": 6.11, "bare_electron_affinity_eV": 4.36}, "film": {"formula": "InP", "space_group": "F-43m", "lattice_lengths_A": [5.886, 5.886, 5.886], "face": "(100)", "cells_in_the_ending": 2, "outer_planes_before_relaxing": "In, P₂ at 1.5 Å, In₂ at 2.9 Å", "on_the_relaxed_bare_face": "each element's outermost atom lies at a depth of 0.0 Å for In and 0.3 Å for P", "note": "The lattice lengths are the unstrained crystal's, and the bare levels the strained film's.", "hse06_gap_eV": 1.38, "r2scan_rvv10_gap_without_spin_orbit_coupling_eV": 1.06, "spin_orbit_coupling_included": true, "bare_ionisation_energy_eV": 4.89, "bare_electron_affinity_eV": 3.5}, "fit": "2 cells of InP(100) on 1 of RuS₂(100), with [001] along [010], in 31.6 Å² and 80 atoms; the film is strained by −4.6% and −4.6% in the plane and +5.1% along its normal", "values": {"valence_offset_eV": 0.72, "conduction_offset_eV": 0.36, "work_of_separation_J_per_m2": 1.38, "shortest_distance_across_A": 2.58, "interface_dipole_eV": -0.5, "alignment": "staggered (type II), with the lower conduction edge in RuS₂ and the higher valence edge in InP"}, "standard_errors": {}, "definitions": {"valence_offset_eV": "The film's valence edge less the substrate's.", "conduction_offset_eV": "The film's conduction edge less the substrate's.", "work_of_separation_J_per_m2": "The energy to part the interface into two relaxed slabs, with the film still strained.", "shortest_distance_across_A": "The shortest distance between an atom of the substrate and one of the film.", "interface_dipole_eV": "How far joining raises the film's levels against the substrate's, from where a common vacuum level puts them."}, "search": ["the learned potential PET-MAD, with D3's dispersion, relaxed 32 placings of 2 pairs of endings, and has a work of separation of 1.24 J/m² for this one", "RuS₂ ends, before relaxing and in one cell of its face, in S₂, Ru₂ at 0.6 Å, S₂ at 1.3 Å, S₂ at 2.8 Å", "InP(100) is made neutral by a partly filled outer plane, and ends, before relaxing and in 2 cells of its face, in In, P₂ at 1.5 Å, In₂ at 2.9 Å"], "other_endings": ["in the same DFT with InP ending in P, In₂ at 1.5 Å, P₂ at 2.9 Å, which ranks 0.20 J/m² behind: valence offset +0.80 eV, conduction offset +0.43 eV, dipole +1.24 eV and work of separation 1.49 J/m², with a bare ionisation energy of 6.55 eV for InP and P–Ru nearest across (its joined cell's furthest atom, of In, moved 0.74 Å; less sure, for a field in a slab and states deep in a bare slab's gap)"], "bonding": "shortest distance across 2.58 Å (P–Ru, the film's atom first); contacts within 1.17 times their covalent radii and 0.7 Å of both atoms' shortest: P–Ru 6.3 per nm² at 2.58–2.75 Å, In–Ru 3.2 per nm² at 2.75 Å, In–S 3.2 per nm² at 2.84 Å", "structure": {"cell_A": [[5.618, 0.0, 0.0], [0.0, 5.618, 0.0], [0.0, 0.0, 60.48]], "symbols": "S S Ru Ru S S S S Ru Ru S S S S Ru Ru S S S S Ru Ru S S S S Ru Ru S S S S Ru Ru S S S S Ru Ru S S S S Ru Ru S S In P P In In P P In In P P In In P P In In P P In In P P In In P P In In P P In", "substrate_atoms": 48, "positions_from_the_learned_potential_A": [[3.44, 3.38, 7.05], [4.99, 0.56, 7.05], [5.59, 2.7, 7.75], [2.85, 5.5, 7.75], [2.18, 2.1, 8.25], [0.63, 4.91, 8.26], [3.43, 4.97, 9.82], [5.0, 2.16, 9.82], [5.61, 5.61, 10.46], [2.82, 2.8, 10.46], [2.17, 0.63, 11.1], [0.64, 3.44, 11.1], [3.44, 3.44, 12.64], [4.99, 0.63, 12.64], [0.0, 2.81, 13.27], [2.81, 0.0, 13.27], [2.18, 2.18, 13.9], [0.63, 4.99, 13.9], [3.44, 4.99, 15.45], [4.99, 2.18, 15.45], [0.0, 0.0, 16.08], [2.81, 2.81, 16.08], [2.18, 0.63, 16.71], [0.63, 3.44, 16.71], [3.44, 3.44, 18.26], [4.99, 0.63, 18.26], [0.0, 2.81, 18.89], [2.81, 0.0, 18.89], [2.18, 2.18, 19.52], [0.63, 4.99, 19.52], [3.44, 4.99, 21.07], [4.99, 2.18, 21.07], [0.0, 0.0, 21.7], [2.81, 2.81, 21.7], [2.18, 0.63, 22.33], [0.63, 3.44, 22.33], [3.44, 3.44, 23.88], [4.99, 0.64, 23.88], [0.0, 2.81, 24.52], [2.81, 5.61, 24.5], [2.18, 2.17, 25.16], [0.63, 4.98, 25.15], [3.47, 4.95, 26.64], [4.98, 2.16, 26.73], [0.08, 5.58, 27.31], [2.76, 2.74, 27.33], [2.24, 0.6, 27.89], [0.62, 3.42, 27.9], [1.23, 5.15, 53.43], [5.08, 3.84, 51.58], [3.47, 5.38, 51.56], [1.46, 4.61, 50.0], [4.27, 1.8, 50.12], [0.07, 0.46, 48.49], [2.86, 3.15, 48.49], [1.47, 1.81, 46.95], [4.27, 4.62, 46.95], [0.06, 3.21, 45.4], [2.87, 0.4, 45.4], [1.47, 4.62, 43.86], [4.27, 1.81, 43.86], [0.06, 0.4, 42.31], [2.87, 3.21, 42.31], [1.47, 1.81, 40.76], [4.27, 4.62, 40.76], [0.06, 3.21, 39.22], [2.87, 0.4, 39.22], [1.47, 4.62, 37.67], [4.27, 1.81, 37.67], [0.06, 0.4, 36.13], [2.87, 3.21, 36.13], [1.47, 1.81, 34.58], [4.27, 4.62, 34.58], [0.08, 3.24, 33.05], [2.85, 0.37, 33.02], [1.39, 4.63, 31.42], [4.26, 1.85, 31.55], [0.31, 0.78, 29.91], [2.72, 2.98, 29.91], [4.09, 4.88, 29.48]], "relaxed_positions_A": [[3.44, 3.38, 7.05], [4.99, 0.56, 7.05], [5.59, 2.7, 7.75], [2.85, 5.5, 7.75], [2.18, 2.1, 8.25], [0.63, 4.91, 8.26], [3.43, 4.97, 9.82], [5.0, 2.16, 9.82], [5.61, 5.61, 10.46], [2.82, 2.8, 10.46], [2.17, 0.63, 11.1], [0.64, 3.44, 11.1], [3.44, 3.44, 12.64], [4.99, 0.63, 12.64], [0.0, 2.81, 13.27], [2.81, 0.0, 13.27], [2.18, 2.18, 13.9], [0.63, 4.99, 13.9], [3.44, 4.99, 15.45], [4.99, 2.18, 15.45], [0.0, 0.0, 16.08], [2.81, 2.81, 16.08], [2.18, 0.63, 16.71], [0.63, 3.44, 16.71], [3.44, 3.44, 18.26], [4.99, 0.63, 18.26], [0.0, 2.81, 18.89], [2.81, 0.0, 18.89], [2.18, 2.18, 19.52], [0.63, 4.99, 19.52], [3.44, 4.99, 21.07], [4.99, 2.18, 21.07], [0.0, 0.0, 21.7], [2.81, 2.81, 21.7], [2.18, 0.63, 22.33], [0.63, 3.44, 22.33], [3.45, 3.44, 23.87], [4.99, 0.63, 23.88], [-0.0, 2.81, 24.51], [2.82, 5.61, 24.49], [2.19, 2.18, 25.15], [0.63, 4.98, 25.14], [3.46, 4.97, 26.65], [4.98, 2.17, 26.73], [0.07, 5.58, 27.31], [2.77, 2.74, 27.34], [2.25, 0.59, 27.9], [0.61, 3.42, 27.92], [1.23, 5.13, 53.43], [5.08, 3.83, 51.57], [3.46, 5.37, 51.56], [1.46, 4.59, 49.99], [4.27, 1.79, 50.12], [0.07, 0.45, 48.49], [2.86, 3.14, 48.49], [1.46, 1.8, 46.95], [4.27, 4.61, 46.95], [0.06, 3.2, 45.4], [2.87, 0.39, 45.4], [1.46, 4.61, 43.85], [4.27, 1.8, 43.85], [0.06, 0.39, 42.31], [2.87, 3.2, 42.31], [1.46, 1.8, 40.76], [4.27, 4.61, 40.76], [0.06, 3.2, 39.22], [2.87, 0.39, 39.22], [1.46, 4.61, 37.67], [4.27, 1.8, 37.67], [0.06, 0.39, 36.12], [2.87, 3.2, 36.12], [1.46, 1.8, 34.58], [4.27, 4.61, 34.58], [0.08, 3.23, 33.05], [2.84, 0.35, 33.02], [1.4, 4.62, 31.39], [4.26, 1.83, 31.55], [0.35, 0.82, 29.92], [2.73, 2.98, 29.9], [4.17, 4.84, 29.48]], "largest_force_eV_per_A": 0.03}, "notes_on_the_results": {"warnings": ["InP's bare levels, and so the dipole, are those of its partly filled plane, and may be far from a real surface's. So may the line-up, where the crystals hardly bond."]}, "run_times": ["structure search with the learned potential PET-MAD and D3 (80 atoms): 160 s on 16 vCPUs (Intel Xeon).", "r²SCAN+rVV10 potentials and edges of a bulk crystal in our DFT code, 2 runs (2 to 12 atoms): 5 to 13 s each on 16 vCPUs (AMD EPYC, Intel Xeon).", "HSE06 band edges of a bulk crystal in our DFT code, 2 runs (2 to 12 atoms): 9 to 19 s each on 16 vCPUs (AMD EPYC, Intel Xeon).", "r²SCAN+rVV10 relaxation of a slab in our DFT code, 5 runs (32 to 80 atoms): 33 to 367 s each on 16 vCPUs (AMD EPYC).", "r²SCAN+rVV10 single point of a slab in our DFT code, 5 runs (32 to 80 atoms): 14 to 93 s each on 16 vCPUs (AMD EPYC, Intel Xeon)."]}